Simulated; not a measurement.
{"formula": "Cs2CaAt2Cl2", "space_group": "I4/mmm", "property": "relaxed structure and formation energy", "method": {"name": "r²SCAN+rVV10", "program": "our DFT code", "known_error": "On compounds with a large volume per atom in our tests, it missed measured formation enthalpies by 0.06 eV per atom and volumes by 1.7% on average."}, "notes": ["A learned potential took the relaxation's first steps, and DFT finished it. No distortion of lower symmetry was looked for, except any that an order of spins or orbitals brings, so the crystal may be unstable against one.", "The values with spin–orbit coupling rest on a further run, with no atom moved. All the others leave it out. In our tests on six compounds, our DFT code and VASP differed by 0.01 eV per atom on average in the coupling's effect on the formation energy.", "The hull is built from a list of measured and predicted phases of these elements, in the same method. Most of those were relaxed by a learned potential and then loosely by DFT, which in a few left the potential's cell as it was.", "Our list of phases has no other structure of this formula, so none was compared.", "Nearly all the compounds of At from which the hull is built are copies of like elements' compounds, so a missing competing phase is likelier than usual.", "Spin–orbit coupling, left out unless a result names it, is strong in At. In our r²SCAN tests it raised four astatides' formation energies by 0.2 eV per At atom, lowered KAtF₄'s by as much, and narrowed the astatides' gaps by up to 0.9 eV.", "Astatine has no stable isotope, so this crystal is radioactive.", "The gap in r²SCAN+rVV10 is typically 20 to 30% too narrow, by our tests.", "With spin–orbit coupling a gap in r²SCAN+rVV10 is usually too narrow, so it needn't be nearer the real one than the gap without."], "values": {"formation_energy_eV_per_atom": -2.141, "energy_above_hull_meV_per_atom": 0, "band_gap_eV": 4.23, "gap_is_direct": true, "least_direct_gap_eV": 4.23, "density_g_per_cm3": 4.63, "volume_Å3_per_atom": 40.84, "magnetic_order": "none", "formation_energy_with_spin_orbit_eV_per_atom": -2.076, "band_gap_with_spin_orbit_eV": 3.41, "least_direct_gap_with_spin_orbit_eV": 3.41, "dimensions_of_bonding": 3, "is_polar": false, "nearest_neighbours_Å": {"Ca–Cl": 2.73, "Ca–At": 3.21, "Cs–Cl": 3.67}, "neighbours": {"Cs": "4 Cl at 3.67 Å and 5 At (1 at 3.91 and 4 at 3.94 Å)", "Ca": "4 Cl at 2.73 Å and 2 At at 3.21 Å [CaCl₄At₂ octahedron]", "At": "1 Ca at 3.21 Å and 5 Cs (1 at 3.91 and 4 at 3.94 Å)", "Cl": "2 Ca at 2.73 Å (180° apart) and 4 Cs at 3.67 Å"}, "lowest_mixture_of_other_formulas": [{"formula": "Cs3Ca2At2Cl5", "space_group": "I4/mmm", "share_of_atoms": 0.686, "formation_energy_eV_per_atom": -2.371, "structure_is_by_analogy": true}, {"formula": "CsAt", "space_group": "Pm-3m", "share_of_atoms": 0.171, "formation_energy_eV_per_atom": -1.614, "structure_is_by_analogy": true}, {"formula": "CsCaAt3", "space_group": "Pnma", "share_of_atoms": 0.143, "formation_energy_eV_per_atom": -1.614, "structure_is_by_analogy": true}], "energy_above_that_mixture_meV_per_atom": -8}, "structure": {"cell": {"a": 5.464, "c": 19.151}, "sites": [["Cs", "4e", 0, 0, 0.3718], ["Ca", "2a", 0, 0, 0], ["At", "4e", 0, 0, 0.1679], ["Cl", "4c", 0, 0.5, 0]], "relaxed_in": "r²SCAN+rVV10", "before_relaxation": {"source": "a guess, made by putting other elements into another crystal's structure, with its cell estimated from like compounds, by learned potentials and a fit to DFT's volumes", "space_group": "I4/mmm", "cell": {"a": 5.524, "c": 19.454}, "sites": [["Cs", "4e", 0, 0, 0.378], ["Ca", "2a", 0, 0, 0], ["At", "4e", 0, 0, 0.1675], ["Cl", "4c", 0, 0.5, 0]]}}, "notes_on_the_results": {"notes": ["Through its 4 Cl, Ca shares corners with 4 Ca (Ca–Cl–Ca 180°). That count leaves out Cs and At.", "The formation energy is relative to bcc Cs, fcc Ca, solid At₂ (a calculated form, as the solid has never been made) and Cl₂ molecules.", "The relaxed crystal is itself among the listed phases, one built by analogy with a form of Cs₂CaI₂Cl₂.", "No moments survive from a start with parallel spins.", "The band gap is direct, at Γ."]}, "run_times": {"relaxation_and_ground_state": ["The learned potential PET-MAD, first guess at the structure, which DFT may not use (7 atoms): 11 s on 4 vCPUs (AMD EPYC).", "Our DFT code, r²SCAN+rVV10 single point, 2 runs (7 atoms): 15 s (25 k-points) and 37 s (32 k-points, spin-polarised) on 4 vCPUs (Intel Xeon).", "Our DFT code, r²SCAN+rVV10 relaxation (7 atoms, 32 k-points, 14 steps): 4.1 min on 4 vCPUs (Intel Xeon).", "Our DFT code, r²SCAN+rVV10 relaxation (7 atoms, 147 k-points, 2 steps): 15 s on 16 vCPUs (Intel Xeon).", "Our DFT code, r²SCAN+rVV10 single point with band energies, 2 runs (7 atoms, 36 k-points): 26 s (bands at 3 k-points) and 43 s (bands at 49 k-points) on 4 vCPUs (Intel Xeon).", "Our DFT code, r²SCAN+rVV10+SOC single point with band energies (7 atoms, 25 k-points, bands at 8 k-points): 2.1 min on 4 vCPUs (Intel Xeon).", "Our DFT code, r²SCAN+rVV10+SOC single point with band energies (7 atoms, 25 k-points, with a search for the band edges over many further k-points): 91 s on 16 vCPUs (Intel Xeon).", "Together these used 62 vCPU-minutes."]}}